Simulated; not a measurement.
{"series": "Paramagnetic pairs with Si on a site of C in diamond, at the charge -1", "what_changes": "its partner (a small v is a vacancy)", "about": "These values are gathered from the members' own records, and the series may have further members that aren't given here. A pair of members is compared in the methods that have both. The methods disagree on it if two put it in opposite orders, each by more than any stated margin, and it's otherwise too close to tell if one is within that margin. Signs are counted likewise. A percentage is null where the mean size is within the margin. Agreement between methods doesn't show that they're right.", "quantities": [{"quantity": "the principal hyperfine coupling of ¹³C, for the shell and along the axis where it's largest in HSE06, in MHz", "methods_and_checks": ["These are calculated by DFT in VASP, in HSE06, a dielectric-dependent PBE0, r²SCAN and PBEsol, all at HSE06's static structure, with no spin–orbit coupling. Even in the hybrids, a small isotropic part can be off by tens of per cent or more for that reason, as each record's tests on radicals show. Each cell has one k-point. For the same spin density a coupling goes as 1/S. Against measured couplings, HSE06's median error in size was 7% for nuclei other than transition-metal guests' own, which passed our check, and 39% for those, which missed it: d³ and d⁵ ions were too small, and the d⁷ and d⁸ ions of Co, Ni and Cu too large."], "members": [{"member": "Be_C, S = 1/2", "HSE06": 34.4, "DD-PBE0": 32.5, "r²SCAN": 38.8, "PBEsol": 27.1}, {"member": "Mg_C, S = 1/2", "HSE06": 222.0, "DD-PBE0": 209.0, "r²SCAN": 244.0, "PBEsol": 171.0}, {"member": "S_C, S = 1/2", "HSE06": 287.0, "DD-PBE0": 271.0, "r²SCAN": 300.0, "PBEsol": 220.0}, {"member": "v_C, S = 1/2", "note": "its own record has a further note. The energy changes little in HSE06 as the spin is shared otherwise among its atoms, so a real centre may share it otherwise, or show an average.", "HSE06": 148.0, "DD-PBE0": 139.0, "r²SCAN": 144.0, "PBEsol": 110.0}], "agreement": {"margin": 1.0, "all methods": {"on_each_member's_sign": {"agree": 4, "disagree": 0}, "on_each_pair's_order": {"agree": 6, "disagree": 0}}, "DD-PBE0 against HSE06": {"on_each_member's_sign": {"agree": 4, "disagree": 0}, "on_each_pair's_order": {"agree": 6, "disagree": 0}, "mean_difference": -9.97, "mean_absolute_difference_as_percent_of_the_mean_size": 5.8, "mean_absolute_difference_in_changes_between_members_as_percent_of_their_mean_size": 5.6}, "r²SCAN against HSE06": {"on_each_member's_sign": {"agree": 4, "disagree": 0}, "on_each_pair's_order": {"agree": 6, "disagree": 0}, "mean_difference": 8.85, "mean_absolute_difference_as_percent_of_the_mean_size": 6.3, "mean_absolute_difference_in_changes_between_members_as_percent_of_their_mean_size": 10.4}, "PBEsol against HSE06": {"on_each_member's_sign": {"agree": 4, "disagree": 0}, "on_each_pair's_order": {"agree": 6, "disagree": 0}, "mean_difference": -40.8, "mean_absolute_difference_as_percent_of_the_mean_size": 23.6, "mean_absolute_difference_in_changes_between_members_as_percent_of_their_mean_size": 23.1}}}]}